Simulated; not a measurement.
{"subject": "Diffusion of S along the coincidence interface of Mo(001) with TiN(001)", "series": ["Solutes and the host's own atoms diffusing along the coincidence interface of Mo(001) with TiN(001), in which the moving element changes", "Diffusion of S along interfaces of Mo (bcc), in which the liner or cap changes"], "method": "Plane-wave PAW r²SCAN, at a cutoff of 510 eV, with no spin–orbit coupling, zero-point energy, tunnelling or entropy. The periodic cell has 146 sites and one defect, 8.9 Å from its images. Its size is fixed, as are the atoms at its second interface, 15.0 Å away through the Mo and 8.6 Å on the other side. The perfect crystal's cell has 128 sites, and meshes that are about as dense. A learned potential proposed the defect's forms and the hops between them, some of several atoms at once, from 4.5 Å into the Mo, where heights are negative, to 1.0 Å beyond the interface. The guest wasn't tried on the sites of the TiN or inside that, where it may lie lower. An optimiser of ours then relaxed on r²SCAN's forces the forms that might be lowest, and the forms and saddles of the lowest routes, aiming at 0.03 eV/Å, on 5 k-points and with a Gaussian smearing of 0.25 eV. Those runs had no spin. For some lesser hop it found only a path that stays under the route's top, and no saddle. Hops in which atoms pass from site to site in a ring round the cell were left out. Each relaxed hop was traced from end to end, in steps that move no atom by more than about 1 Å, so a short one may have no points but its ends and its top. No frequencies were calculated. Each energy is a single point on 33 k-points, with a search for lower electronic states, extrapolated from a smearing of 0.15 eV. There the program solves a few k-points and interpolates to the rest, and the search's trials take a coarser mesh. The other methods are such single points on r²SCAN's deciding structures, on 33 k-points, scaled to their own volume of Mo: PBEsol (480 eV, lengths × 0.9932) and RPBE (480 eV, lengths × 1.008). Lengths, charges and moments are r²SCAN's. A route is a chain of hops that carries S on without end, at least partly along the named direction, and its migration barrier is its highest point over that defect's lowest form. A guest and its vacancy or extra atom travel together, within about half the cell's width, so routes on which they part are left out. Each activation energy counts from the lowest state in its own cell, so where the interface binds the mover it can have a higher one than the crystal and still carry more. An activation energy adds the cost of forming that defect from the lowest state of S in the same cell, with the host's atoms taken from or given to the perfect crystal.", "known_errors": "In random cases without a gap, a second search, twice as hard and on another potential, changed the easiest direction's value by 0.03 eV on average (2% of the mean value), and by over 0.1 eV in 4 of 32, and the other direction's by 0.02 eV on average (1% of the mean value), and by over 0.1 eV in 3 of 32. In tests, mostly of metals' grain boundaries, a new search in a cell of about twice the area changed the easiest direction's value by 0.15 eV on average (8% of the mean value), and by over 0.1 eV in 7 of 12, and the other direction's by 0.13 eV on average (6% of the mean value), and by over 0.1 eV in 3 of 11. One ordered boundary or interface at 0 K isn't a real one, which is more disordered and has many routes.", "lab_check": "This sort missed its lab check, of activation energies along wires' interfaces. Differences between liners or caps were off by 0.39 eV, or 128% of their measured size. Real liners and caps are often amorphous, and ours are crystals.", "clean_interface": {"method": "r²SCAN", "surface_cells_of_wire_and_partner": [8, 9], "angle_between_their_shortest_lattice_vectors_deg": 45.0, "wire_strain_percent": 0, "partner_principal_strains_percent": [-0.7, -0.7], "wire_thickness_A": 15.0, "partner_thickness_A": 8.7, "wire_atoms_in_a_full_layer": 8, "wire_atoms_added_at_the_interface": 2, "wires_outer_layers": [{"atoms": 10, "spacing_from_the_partners_first_layer_A": 2.23}], "pairs_across_the_interface": {"Mo-N": {"shortest_A": 2.03, "within_2.7_A": {"pairs_per_nm2": 11.3, "mean_A": 2.19}}, "Mo-Ti": {"shortest_A": 2.56, "within_3.77_A": {"pairs_per_nm2": 46.6, "mean_A": 3.04}}}, "work_of_separation_J_m2": 2.38, "parted_face": "The faces keep the interface's own arrangement or number of atoms, so they aren't both perfect.", "work_of_adhesion_against_a_perfect_face_J_m2": 2.26, "work_of_parting_one_layer_within_the_wire_J_m2": 4.89, "found_by": "learned potentials' searches over translations and the number of the wire's atoms, with the lowest forms relaxed in r²SCAN. The orientation and termination were chosen, and the interface was kept sharp."}, "in_the_perfect_crystal": [{"defect": "S on a site", "searched": {"PET-MAD": {"starts": 5, "forms": 1}, "r²SCAN": {"forms": 1}}, "forms": [{"form": "A", "S": {"neighbours_A": {"Mo": [2.55, 2.57, 2.59, 2.61, 2.82, 2.85, 2.87, 2.9, 2.97, 3.16, 3.17]}, "next_atom_beyond_those_A": 3.2, "Voronoi_volume_A3": 15.5, "from_the_nearest_Mo_site_A": 0.23, "Bader_charge_e": -1.05}, "over_the_lowest_form_eV": {"r²SCAN": 0.0}}], "lowest_form_over_the_lowest_state_of_S_here_eV": {"r²SCAN": 0.0, "PBEsol": 0.0, "RPBE": 0.0}}, {"defect": "S in place of Mo, with one Mo vacancy", "not_calculated": "The learned potential put this defect's forms, and any routes that it found, over 1 eV above another's."}, {"defect": "S as an interstitial, or on a site beside an interstitial Mo atom", "searched": {"PET-MAD": {"starts": 35, "forms": 1, "paths": 18}, "r²SCAN": {"forms": 1, "paths": 1}}, "forms": [{"form": "A", "S": {"neighbours_A": {"Mo": [2.14, 2.14, 2.3, 2.3, 2.3, 2.3]}, "next_atom_beyond_those_A": 3.56, "Voronoi_volume_A3": 11.3, "from_the_nearest_Mo_site_A": 1.57, "Bader_charge_e": -1.26}, "over_the_lowest_form_eV": {"r²SCAN": 0.0}}], "lowest_form_over_the_lowest_state_of_S_here_eV": {"r²SCAN": 2.59, "PBEsol": 2.84, "RPBE": 2.49}, "main_hops": [{"hop": 1, "between_forms": ["A", "A"], "atoms_that_move_A": [["S", 1.58]], "S_at_the_top": {"neighbours_A": {"Mo": [2.15, 2.15, 2.18, 2.23]}, "next_atom_beyond_those_A": 2.58, "Voronoi_volume_A3": 12.0, "Bader_charge_e": -1.17}, "top_over_its_two_ends_eV": {"r²SCAN": [0.31, 0.31]}, "top_over_the_lowest_form_eV": {"r²SCAN": 0.31}}], "lowest_route_in_any_direction": {"hops_in_a_repeat": 2, "repeat_A": 3.15, "highest_hop": 1, "migration_barrier_eV": {"r²SCAN": 0.31, "PBEsol": 0.27, "RPBE": 0.25}}}], "at_the_interface": [{"defect": "S on a site", "searched": {"PET-MAD": {"starts": 29, "forms": 14}, "r²SCAN": {"forms": 3}}, "forms": [{"form": "A", "S": {"height_A": -1.58, "neighbours_A": {"Mo": [2.65, 2.66, 2.67, 2.67, 2.82, 2.83, 2.84, 2.86, 2.95], "Ti": [2.66], "N": [3.3, 3.3, 3.3, 3.31]}, "next_atom_beyond_those_A": 3.99, "Voronoi_volume_A3": 16.1, "from_the_nearest_Mo_site_A": 0.24, "Bader_charge_e": -1.18}, "over_the_lowest_form_eV": {"r²SCAN": 0.0}}, {"form": "B", "S": {"height_A": -1.67, "neighbours_A": {"Mo": [2.43, 2.43, 2.53, 2.53, 2.63, 2.63, 2.92], "Ti": [2.79]}, "next_atom_beyond_those_A": 3.06, "Voronoi_volume_A3": 15.1, "from_the_nearest_Mo_site_A": 0.85, "Bader_charge_e": -1.19}, "over_the_lowest_form_eV": {"r²SCAN": 0.03}}, {"form": "C", "S": {"height_A": -1.67, "neighbours_A": {"Mo": [2.43, 2.43, 2.53, 2.53, 2.63, 2.63, 2.92], "Ti": [2.8]}, "next_atom_beyond_those_A": 3.06, "Voronoi_volume_A3": 15.1, "from_the_nearest_Mo_site_A": 0.87, "Bader_charge_e": -1.19}, "over_the_lowest_form_eV": {"r²SCAN": 0.06}}], "lowest_form_over_the_lowest_state_of_S_here_eV": {"r²SCAN": 0.0, "PBEsol": 0.0, "RPBE": 0.0}}, {"defect": "S in place of Mo, with one Mo vacancy", "searched": {"PET-MAD": {"starts": 197, "forms": 221, "paths": 811}, "r²SCAN": {"forms": 24, "paths": 18, "further_tops_looked_at": 68}}, "forms": [{"form": "A", "S": {"height_A": -1.74, "neighbours_A": {"Mo": [2.45, 2.46, 2.55, 2.55, 2.55, 2.56]}, "next_atom_beyond_those_A": 2.82, "Voronoi_volume_A3": 15.5, "from_the_nearest_Mo_site_A": 0.78, "Bader_charge_e": -1.18}, "emptiest_Mo_site_before_it_was_emptied": {"height_A": -1.83, "neighbours_A": {"Ti": [2.56], "Mo": [2.6, 2.61, 2.61, 2.61, 2.74, 2.86, 2.86, 2.86, 2.86]}, "next_atom_beyond_those_A": 3.54, "Voronoi_volume_A3": 15.3}, "nearest_atom_to_that_site_now_A": 2.46, "S_to_that_A": 3.35, "over_the_lowest_form_eV": {"r²SCAN": 0.0}}, {"form": "B", "S": {"height_A": -1.74, "neighbours_A": {"Mo": [2.46, 2.46, 2.55, 2.55, 2.55, 2.56]}, "next_atom_beyond_those_A": 2.81, "Voronoi_volume_A3": 15.5, "from_the_nearest_Mo_site_A": 0.8, "Bader_charge_e": -1.18}, "emptiest_Mo_site_before_it_was_emptied": {"height_A": -1.83, "neighbours_A": {"Ti": [2.56], "Mo": [2.6, 2.61, 2.61, 2.61, 2.74, 2.86, 2.86, 2.86, 2.86]}, "next_atom_beyond_those_A": 3.54, "Voronoi_volume_A3": 15.3}, "nearest_atom_to_that_site_now_A": 2.45, "S_to_that_A": 3.36, "over_the_lowest_form_eV": {"r²SCAN": 0.02}}, {"form": "C", "S": {"height_A": -1.58, "neighbours_A": {"Mo": [2.51, 2.51, 2.6, 2.62, 2.94, 3.14, 3.15, 3.18, 3.19], "Ti": [3.05, 3.08], "N": [3.15, 3.15]}, "next_atom_beyond_those_A": 4.13, "Voronoi_volume_A3": 17.1, "from_the_nearest_Mo_site_A": 1.51, "Bader_charge_e": -1.09}, "emptiest_Mo_site_before_it_was_emptied": {"height_A": -0.82, "neighbours_A": {"N": [2.04]}, "next_atom_beyond_those_A": 2.52, "Voronoi_volume_A3": 15.1}, "nearest_atom_to_that_site_now_A": 1.51, "S_to_that_A": 1.51, "over_the_lowest_form_eV": {"r²SCAN": 0.77}}, {"form": "D", "S": {"height_A": -1.3, "neighbours_A": {"Mo": [2.27, 2.29, 2.3, 2.42], "Ti": [2.6], "N": [2.77]}, "next_atom_beyond_those_A": 3.29, "Voronoi_volume_A3": 14.9, "from_the_nearest_Mo_site_A": 1.0, "Bader_charge_e": -1.1}, "emptiest_Mo_site_before_it_was_emptied": {"height_A": -1.83, "neighbours_A": {"Ti": [2.56], "Mo": [2.6, 2.61, 2.61, 2.61, 2.74, 2.86, 2.86, 2.86, 2.86]}, "next_atom_beyond_those_A": 3.54, "Voronoi_volume_A3": 15.3}, "nearest_atom_to_that_site_now_A": 2.45, "S_to_that_A": 3.89, "over_the_lowest_form_eV": {"r²SCAN": 0.93}}], "lowest_form_over_the_lowest_state_of_S_here_eV": {"r²SCAN": 0.18, "PBEsol": 0.24, "RPBE": 0.09}, "main_hops": [{"hop": 1, "between_forms": ["C", "D"], "atoms_that_move_A": [["Mo", 2.78], ["Mo", 2.46], ["S", 1.03]], "S_at_the_top": {"height_A": -1.39, "neighbours_A": {"Mo": [2.42, 2.45, 2.47, 2.51, 2.76, 3.05], "Ti": [2.5], "N": [3.03]}, "next_atom_beyond_those_A": 3.11, "Voronoi_volume_A3": 15.2, "Bader_charge_e": -1.13}, "top_over_its_two_ends_eV": {"r²SCAN": [1.25, 1.09]}, "top_over_the_lowest_form_eV": {"r²SCAN": 2.02}}], "lowest_route_along_[010]": {"hops_in_a_repeat": 10, "repeat_A": {"[010]": 6.3, "[-100]": 6.3}, "highest_hop": 1, "migration_barrier_eV": {"r²SCAN": 2.02, "PBEsol": 1.99, "RPBE": 1.94}}, "lowest_route_along_[-100]": {"hops_in_a_repeat": 10, "repeat_A": {"[010]": 6.3, "[-100]": 6.3}, "highest_hop": 1, "migration_barrier_eV": {"r²SCAN": 2.02, "PBEsol": 1.99, "RPBE": 1.94}}}, {"defect": "S as an interstitial, or on a site beside an interstitial Mo atom", "searched": {"PET-MAD": {"starts": 256, "forms": 111, "paths": 1098}, "r²SCAN": {"forms": 26, "paths": 22, "further_tops_looked_at": 34}}, "forms": [{"form": "A", "S": {"height_A": -1.47, "neighbours_A": {"Mo": [2.32, 2.34, 2.36, 2.38, 2.39, 2.42], "Ti": [2.58]}, "next_atom_beyond_those_A": 3.21, "Voronoi_volume_A3": 12.7, "from_the_nearest_Mo_site_A": 1.6, "Bader_charge_e": -1.28}, "over_the_lowest_form_eV": {"r²SCAN": 0.0}}, {"form": "B", "S": {"height_A": -1.46, "neighbours_A": {"Mo": [2.32, 2.34, 2.36, 2.38, 2.39, 2.41], "Ti": [2.57]}, "next_atom_beyond_those_A": 3.2, "Voronoi_volume_A3": 12.8, "from_the_nearest_Mo_site_A": 1.61, "Bader_charge_e": -1.28}, "over_the_lowest_form_eV": {"r²SCAN": 0.01}}, {"form": "C", "S": {"height_A": -1.45, "neighbours_A": {"Mo": [2.33, 2.34, 2.38, 2.38, 2.42, 2.42], "Ti": [2.54]}, "next_atom_beyond_those_A": 3.21, "Voronoi_volume_A3": 12.8, "from_the_nearest_Mo_site_A": 1.58, "Bader_charge_e": -1.3}, "over_the_lowest_form_eV": {"r²SCAN": 0.05}}, {"form": "D", "S": {"height_A": -0.9, "neighbours_A": {"Ti": [2.31, 2.87], "Mo": [2.36, 2.37, 2.42, 2.42, 2.6, 2.6], "N": [2.77, 2.78]}, "next_atom_beyond_those_A": 3.39, "Voronoi_volume_A3": 12.4, "from_the_nearest_Mo_site_A": 2.01, "Bader_charge_e": -1.22}, "over_the_lowest_form_eV": {"r²SCAN": 0.17}}, {"form": "E", "S": {"height_A": -1.48, "neighbours_A": {"Mo": [2.26, 2.31, 2.31, 2.31, 2.52, 2.54], "Ti": [2.6]}, "next_atom_beyond_those_A": 3.27, "Voronoi_volume_A3": 12.8, "from_the_nearest_Mo_site_A": 1.71, "Bader_charge_e": -1.27}, "over_the_lowest_form_eV": {"r²SCAN": 1.03}}], "lowest_form_over_the_lowest_state_of_S_here_eV": {"r²SCAN": 0.57, "PBEsol": 0.39, "RPBE": 0.48}, "main_hops": [{"hop": 1, "between_forms": ["one that isn't listed", "E"], "atoms_that_move_A": [["S", 1.35]], "S_at_the_top": {"height_A": -1.98, "neighbours_A": {"Mo": [2.23, 2.24, 2.3, 2.43, 2.66, 2.67, 2.77, 2.82, 2.86]}, "next_atom_beyond_those_A": 3.16, "Voronoi_volume_A3": 12.6, "Bader_charge_e": -1.28}, "top_over_the_lowest_form_eV": {"r²SCAN": 1.3}}, {"hop": 2, "between_forms": ["D", "E"], "atoms_that_move_A": [["S", 1.12], ["Mo", 1.04], ["Mo", 0.95]], "S_at_the_top": {"height_A": -1.26, "neighbours_A": {"Mo": [2.26, 2.28, 2.3, 2.34, 2.49], "Ti": [2.44]}, "next_atom_beyond_those_A": 3.06, "Voronoi_volume_A3": 13.3, "Bader_charge_e": -1.21}, "top_over_its_two_ends_eV": {"r²SCAN": [1.22, 0.36]}, "top_over_the_lowest_form_eV": {"r²SCAN": 1.39}}], "lowest_route_along_[010]": {"hops_in_a_repeat": 11, "repeat_A": {"[010]": 6.3, "[-100]": 6.3}, "highest_hop": 2, "migration_barrier_eV": {"r²SCAN": 1.39, "PBEsol": 1.46, "RPBE": 1.29}}, "lowest_route_along_[-100]": {"hops_in_a_repeat": 11, "repeat_A": {"[010]": 6.3, "[-100]": 6.3}, "highest_hop": 2, "migration_barrier_eV": {"r²SCAN": 1.39, "PBEsol": 1.46, "RPBE": 1.29}}}], "result": {"in the perfect crystal": {"carried_in_r²SCAN_by": "S as an interstitial, or on a site beside an interstitial Mo atom", "activation_energy_eV": {"r²SCAN": 2.89, "PBEsol": 3.11, "RPBE": 2.74}}, "along [010]": {"carried_in_r²SCAN_by": "S as an interstitial, or on a site beside an interstitial Mo atom", "activation_energy_eV": {"r²SCAN": 1.96, "PBEsol": 1.85, "RPBE": 1.77}}, "along [-100]": {"carried_in_r²SCAN_by": "S as an interstitial, or on a site beside an interstitial Mo atom", "activation_energy_eV": {"r²SCAN": 1.96, "PBEsol": 1.85, "RPBE": 1.77}}, "segregation_energy_eV_negative_if_bound": {"r²SCAN": -2.79, "PBEsol": -2.38, "RPBE": -2.46}, "easiest_top_over_the_lowest_state_in_the_perfect_crystal_eV": {"r²SCAN": -0.83, "PBEsol": -0.53, "RPBE": -0.69}, "easiest_direction_less_the_perfect_crystal_eV": {"r²SCAN": -0.93, "PBEsol": -1.26, "RPBE": -0.97}, "agreement": "The methods agree on the sign. In r²SCAN, PBEsol and RPBE the activation energy is lower along the interface. They span 0.33 eV, or 26% of the largest.", "with_the_segregation_energy_counted": {"about": "That difference plus the segregation energy is the change in the activation energy of the flux of S, while it's dilute and in equilibrium with the perfect crystal. A strongly bound one soon fills its sites, and then gains less.", "easiest_direction_less_the_perfect_crystal_eV": {"r²SCAN": -3.72, "PBEsol": -3.65, "RPBE": -3.43}, "agreement": "The methods agree on the sign. In r²SCAN, PBEsol and RPBE that flux has a lower activation energy along the interface. They span 0.29 eV, or 8% of the largest."}, "log10_rates": {"about": "The common logarithm of (kT/h) exp(−E/kT), per second, with that activation energy as E. The prefactor is assumed, and entropies and correlation are left out, so it may be off by a few powers of ten.", "at_100_C": {"easiest direction": {"r²SCAN": -13.6, "PBEsol": -12.1, "RPBE": -11.0, "spread": 2.6}, "perfect crystal": {"r²SCAN": -26.1, "PBEsol": -29.1, "RPBE": -24.1, "spread": 5.0}}, "at_400_C": {"easiest direction": {"r²SCAN": -1.5, "PBEsol": -0.7, "RPBE": -0.1, "spread": 1.4}, "perfect crystal": {"r²SCAN": -8.5, "PBEsol": -10.1, "RPBE": -7.4, "spread": 2.7}}}}, "structures": {"of": "S as an interstitial, or on a site beside an interstitial Mo atom, at the interface, relaxed in r²SCAN", "cell_A": [[6.3013, 6.3013, 0.0], [-6.3013, 6.3013, 0.0], [-0.3913, -0.3913, 23.6406]], "interface_at_z_A": 11.82, "symbols": "Ti N Ti N Ti N Ti N Ti N Ti N Ti N Ti N Ti N Mo Mo Mo Mo Mo Mo Mo Mo Ti N Ti N Ti N Ti N Ti N Ti N Ti N Ti N Ti N Ti N Ti N Ti N Ti N Ti N Ti N Ti N Ti N Ti N Ti N Ti N Ti N Ti N Ti N Ti N Ti N Ti N Ti N Mo Mo Mo Mo Mo Mo Mo Mo Mo Mo Mo Mo Mo Mo Mo Mo Mo Mo Mo Mo Mo Mo Mo Mo Mo Mo Mo Mo Mo Mo Mo Mo Mo Mo Mo Mo Mo Mo Mo Mo Mo Mo Mo Mo Mo Mo Mo Mo Mo Mo Mo Mo Mo Mo Mo Mo Mo Mo Mo Mo Mo Mo Mo Mo Mo Mo S", "lowest_form_A": [[6.43, -4.07, 19.22], [6.33, -6.25, 19.46], [2.11, 0.07, 19.35], [2.19, -2.01, 19.34], [4.27, -2.09, 19.35], [4.25, -4.17, 19.46], [10.57, 0.07, 19.35], [10.54, -2.02, 19.36], [6.41, 4.2, 19.25], [6.34, 2.15, 19.35], [8.4, 2.21, 19.25], [8.48, 0.04, 19.36], [8.42, -2.08, 19.26], [2.19, 2.15, 19.35], [4.27, 2.18, 19.27], [4.27, 0.07, 19.15], [6.38, 0.07, 19.27], [6.35, -2.0, 19.35], [5.86, 5.15, 21.56], [5.78, -4.72, 21.58], [9.35, 1.66, 21.56], [2.71, -1.48, 21.5], [2.71, 1.81, 21.5], [9.28, -1.22, 21.51], [6.01, -1.49, 21.5], [6.02, 1.83, 21.51], [6.34, 2.1, 12.85], [6.35, 0.01, 12.85], [8.41, 0.14, 13.0], [8.45, -2.05, 13.06], [4.27, 4.19, 13.05], [4.22, 2.14, 12.9], [4.29, 0.1, 13.01], [4.24, -2.06, 13.04], [6.35, -2.08, 13.02], [6.34, -4.14, 12.91], [8.4, -4.15, 12.99], [2.14, 0.04, 13.03], [2.12, -2.15, 13.02], [8.46, 2.14, 12.99], [4.26, -4.15, 12.95], [10.55, 0.04, 13.03], [6.35, -6.22, 12.92], [6.34, 4.23, 13.07], [6.36, 0.05, 15.05], [6.35, -2.05, 15.1], [8.45, -2.05, 15.1], [2.15, 2.15, 15.08], [4.25, 2.15, 15.07], [4.24, 0.04, 15.06], [4.24, -2.06, 15.07], [4.25, -4.16, 15.09], [6.35, -4.15, 15.13], [0.05, 0.05, 15.08], [2.14, 0.04, 15.06], [2.15, -2.06, 15.1], [8.45, 2.14, 15.13], [8.46, 0.05, 15.09], [10.55, 0.06, 15.08], [10.55, -2.05, 15.11], [6.35, 4.24, 15.09], [6.35, 2.14, 15.05], [6.33, -2.02, 17.2], [6.35, -4.15, 17.2], [2.17, 2.13, 17.2], [2.14, 0.05, 17.21], [4.24, 0.04, 17.2], [4.25, -2.06, 17.22], [4.26, -4.17, 17.26], [10.56, 0.06, 17.23], [6.34, -6.25, 17.27], [6.35, 4.26, 17.2], [2.18, -2.02, 17.21], [8.46, 2.15, 17.21], [8.49, 0.05, 17.22], [8.45, -2.04, 17.2], [10.55, -2.01, 17.23], [4.25, 2.16, 17.19], [6.34, 2.14, 17.2], [6.36, 0.06, 17.19], [1.27, 0.2, 23.01], [7.55, -2.95, 22.97], [4.4, -2.92, 23.01], [4.39, 0.2, 22.93], [4.4, 3.33, 22.97], [10.69, 0.2, 23.16], [7.53, 0.21, 22.97], [7.54, 3.34, 22.99], [3.23, 2.18, 0.96], [9.51, -0.99, 0.96], [6.37, -0.96, 0.95], [6.36, 2.17, 0.96], [6.38, 5.31, 0.97], [6.38, -4.11, 0.97], [9.5, 2.19, 0.97], [3.23, -0.96, 0.96], [4.8, 3.75, 2.49], [11.1, 0.61, 2.54], [7.94, 0.61, 2.5], [7.95, 3.76, 2.5], [1.66, 0.61, 2.49], [7.95, -2.54, 2.48], [4.8, -2.53, 2.5], [4.8, 0.61, 2.48], [9.52, 2.19, 4.1], [3.24, -0.96, 4.1], [6.38, 5.34, 4.09], [6.38, -4.1, 4.07], [6.38, -0.95, 4.09], [6.38, 2.19, 4.1], [3.24, 2.19, 4.09], [9.53, -0.96, 4.09], [4.8, -2.51, 5.62], [4.81, 0.63, 5.66], [1.67, 0.62, 5.61], [7.97, -2.52, 5.61], [7.97, 0.62, 5.66], [7.97, 3.78, 5.64], [4.82, 3.78, 5.63], [11.11, 0.62, 5.61], [6.39, -0.91, 7.24], [6.4, 2.21, 7.22], [3.29, 2.22, 7.24], [9.55, -0.96, 7.22], [9.51, 2.22, 7.22], [3.25, -0.92, 7.24], [6.4, 5.33, 7.19], [6.39, -4.07, 7.12], [8.08, 0.46, 8.8], [8.04, 3.9, 8.79], [4.76, 3.83, 8.79], [11.18, 0.73, 8.6], [4.92, -2.6, 8.69], [4.74, 0.56, 8.86], [1.62, 0.78, 8.62], [7.87, -2.63, 8.71], [9.32, 2.16, 10.33], [2.35, -0.13, 11.0], [6.28, 4.3, 11.02], [6.38, -3.76, 10.6], [6.35, -0.56, 10.68], [6.6, 2.1, 10.03], [3.75, 2.23, 10.74], [4.12, -1.88, 11.02], [8.6, -1.92, 11.03], [10.39, -0.17, 11.0], [12.68, 0.23, 10.35]], "top_of_the_easiest_route_A": [[6.43, -4.07, 19.22], [6.33, -6.25, 19.46], [2.11, 0.07, 19.35], [2.19, -2.01, 19.34], [4.27, -2.09, 19.35], [4.25, -4.17, 19.46], [10.57, 0.07, 19.35], [10.54, -2.02, 19.36], [6.41, 4.2, 19.25], [6.34, 2.15, 19.35], [8.4, 2.21, 19.25], [8.48, 0.04, 19.36], [8.42, -2.08, 19.26], [2.19, 2.15, 19.35], [4.27, 2.18, 19.27], [4.27, 0.07, 19.15], [6.38, 0.07, 19.27], [6.35, -2.0, 19.35], [5.86, 5.15, 21.56], [5.78, -4.72, 21.58], [9.35, 1.66, 21.56], [2.71, -1.48, 21.5], [2.71, 1.81, 21.5], [9.28, -1.22, 21.51], [6.01, -1.49, 21.5], [6.02, 1.83, 21.51], [6.43, 2.14, 12.94], [6.43, 0.06, 12.98], [8.51, 0.09, 12.99], [8.51, -2.05, 13.08], [4.35, 4.16, 13.01], [4.32, 2.15, 12.96], [4.38, 0.15, 12.95], [4.32, -2.03, 13.04], [6.4, -2.05, 12.96], [6.41, -4.13, 12.92], [8.49, -4.16, 12.97], [2.22, 0.06, 13.02], [2.19, -2.07, 13.08], [8.53, 2.17, 12.98], [4.36, -4.15, 12.98], [10.63, 0.06, 13.07], [6.41, -6.18, 13.04], [6.43, 4.26, 13.02], [6.4, 0.06, 15.1], [6.4, -2.04, 15.08], [8.5, -2.05, 15.09], [2.2, 2.16, 15.09], [4.3, 2.15, 15.1], [4.3, 0.06, 15.05], [4.31, -2.03, 15.07], [4.3, -4.14, 15.1], [6.39, -4.13, 15.14], [0.1, 0.06, 15.12], [2.2, 0.07, 15.06], [2.2, -2.04, 15.13], [8.5, 2.16, 15.1], [8.5, 0.06, 15.1], [10.6, 0.06, 15.08], [10.6, -2.04, 15.1], [6.39, 4.25, 15.1], [6.4, 2.16, 15.07], [6.36, -2.02, 17.21], [6.38, -4.14, 17.2], [2.19, 2.14, 17.22], [2.16, 0.06, 17.22], [4.26, 0.05, 17.21], [4.28, -2.05, 17.22], [4.28, -4.16, 17.26], [10.58, 0.07, 17.24], [6.36, -6.24, 17.26], [6.38, 4.26, 17.2], [2.2, -2.02, 17.22], [8.48, 2.16, 17.2], [8.51, 0.06, 17.24], [8.48, -2.04, 17.2], [10.57, -2.01, 17.24], [4.28, 2.17, 17.21], [6.36, 2.14, 17.2], [6.38, 0.06, 17.21], [1.24, 0.2, 23.01], [7.52, -2.96, 22.97], [4.37, -2.93, 23.01], [4.36, 0.19, 22.92], [4.37, 3.32, 22.97], [10.66, 0.18, 23.15], [7.5, 0.2, 22.96], [7.5, 3.34, 22.98], [3.17, 2.15, 0.95], [9.45, -1.01, 0.94], [6.3, -0.98, 0.94], [6.3, 2.15, 0.94], [6.32, 5.29, 0.96], [6.32, -4.13, 0.96], [9.44, 2.17, 0.96], [3.16, -0.99, 0.95], [4.71, 3.72, 2.49], [11.01, 0.58, 2.53], [7.85, 0.58, 2.46], [7.86, 3.73, 2.48], [1.57, 0.58, 2.49], [7.86, -2.57, 2.47], [4.71, -2.56, 2.48], [4.71, 0.58, 2.47], [9.4, 2.17, 4.06], [3.11, -0.99, 4.08], [6.26, 5.3, 4.08], [6.27, -4.15, 4.07], [6.26, -0.99, 4.06], [6.25, 2.16, 4.08], [3.12, 2.16, 4.08], [9.41, -1.0, 4.06], [4.66, -2.57, 5.6], [4.66, 0.58, 5.64], [1.51, 0.57, 5.63], [7.82, -2.58, 5.59], [7.81, 0.58, 5.55], [7.81, 3.74, 5.62], [4.65, 3.74, 5.65], [10.96, 0.58, 5.61], [6.2, -0.99, 7.15], [6.17, 2.19, 7.2], [3.09, 2.13, 7.24], [9.36, -1.01, 7.16], [9.36, 2.18, 7.15], [3.06, -1.01, 7.2], [6.19, 5.3, 7.22], [6.23, -4.15, 7.15], [7.76, 0.63, 8.5], [7.86, 3.8, 8.74], [4.59, 3.87, 8.86], [10.94, 0.68, 8.67], [4.73, -2.73, 8.69], [4.53, 0.37, 8.8], [1.3, 0.63, 8.75], [7.74, -2.64, 8.66], [8.76, 2.42, 10.85], [2.24, -0.18, 10.99], [6.53, 4.49, 10.93], [6.27, -4.12, 10.58], [6.36, -0.9, 10.24], [3.28, 2.1, 10.26], [10.85, -0.19, 11.01], [4.12, -1.93, 11.01], [8.64, -2.07, 11.06], [5.99, 2.04, 10.07], [8.58, 0.17, 10.56]]}, "run_times": ["search for forms and paths on the learned potential PET-MAD, 46 runs (127 to 147 atoms): 2 to 1,189 s each on 8 vCPUs (AMD EPYC, AMD EPYC 9755, Intel Xeon).", "search for forms and paths on the learned potential PET-MAD, 3 runs (145 to 147 atoms): 45 to 6,266 s each on 16 vCPUs (AMD EPYC, AMD EPYC 9755, Intel Xeon).", "force constants on the learned potential PET-MAD, from which DFT's optimiser starts, 31 runs (145 to 147 atoms): 30 to 277 s each on 8 vCPUs (AMD EPYC, AMD EPYC 9755, Intel Xeon).", "r²SCAN relaxations of forms, paths and saddles in the DFT code, 45 runs (145 to 147 atoms): 12 to 439 s each on one H100.", "r²SCAN single point, with a search for lower electronic states, in the DFT code, 18 runs (128 to 147 atoms): 34 to 63 s each on one H100.", "PBEsol stresses of the perfect crystal, for its lattice, in the DFT code (1 atoms): 5 s on 16 vCPUs (AMD EPYC).", "PBEsol single point, with a search for lower electronic states, in the DFT code, 11 runs (128 to 147 atoms): 26 to 39 s each on one H100.", "RPBE stresses of the perfect crystal, for its lattice, in the DFT code (1 atoms): 4 s on 16 vCPUs (AMD EPYC).", "RPBE single point, with a search for lower electronic states, in the DFT code, 11 runs (128 to 147 atoms): 21 to 35 s each on one H100.", "r²SCAN single point, with a search for lower electronic states, in the DFT code (146 atoms): 46 s on one H200.", "PBEsol single point, with a search for lower electronic states, in the DFT code (146 atoms): 37 s on one H200.", "RPBE single point, with a search for lower electronic states, in the DFT code (146 atoms): 33 s on one H200.", "r²SCAN relaxations of forms, paths and saddles in the DFT code, 3 runs (128 to 129 atoms): 750 to 936 s each on 8 vCPUs (AMD EPYC, AMD EPYC 9755).", "r²SCAN single point, with a search for lower electronic states, in the DFT code (128 atoms): 387 s on 16 vCPUs (AMD EPYC).", "PBEsol single point, with a search for lower electronic states, in the DFT code (128 atoms): 217 s on 16 vCPUs (AMD EPYC).", "RPBE single point, with a search for lower electronic states, in the DFT code (128 atoms): 160 s on 16 vCPUs (AMD EPYC)."]}